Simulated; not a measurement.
{"series": "Crystals of C and Sc", "what_changes": "the composition, and with it the structure", "about": "These values are gathered from the members' own records, and the series may have further members that aren't given here. A pair of members is compared in the methods that have both. The methods disagree on it if two put it in opposite orders, each by more than any stated margin, and it's otherwise too close to tell if one is within that margin. Signs are counted likewise. A percentage is null where the mean size is within the margin. Agreement between methods doesn't show that they're right.", "quantities": [{"quantity": "the static energy of formation from the elements, in eV an atom", "methods_and_checks": ["Plane-wave PAW DFT, with no Hubbard U or spin–orbit coupling. rev-vdW-DF2 made the structures, and the other functionals are single points on those. Each energy had a search for lower electronic states, and is extrapolated to no smearing. optB88-vdW is close kin to rev-vdW-DF2, so their agreement shows little, and RPBE has no dispersion, which leaves layered and molecular crystals strained or unbound. C is counted from graphite. This sort of solid hasn't been checked against measurements here."], "members": [{"member": "Sc2C3 in I-43d (220)", "rev-vdW-DF2": -0.387, "r²SCAN+rVV10": -0.422, "optB88-vdW": -0.413, "RPBE": -0.251}, {"member": "Sc4C3 in I-43d (220)", "rev-vdW-DF2": -0.603, "r²SCAN+rVV10": -0.676, "optB88-vdW": -0.642, "RPBE": -0.467}, {"member": "Sc2C in P-3m1 (164)", "rev-vdW-DF2": -0.484, "r²SCAN+rVV10": -0.562, "optB88-vdW": -0.511, "RPBE": -0.428}], "agreement": {"margin": 0.01, "all methods": {"on_each_member's_sign": {"agree": 3, "disagree": 0}, "on_each_pair's_order": {"agree": 3, "disagree": 0}}, "r²SCAN+rVV10 against rev-vdW-DF2": {"on_each_member's_sign": {"agree": 3, "disagree": 0}, "on_each_pair's_order": {"agree": 3, "disagree": 0}, "mean_difference": -0.062, "mean_absolute_difference_as_percent_of_the_mean_size": 12.6, "mean_absolute_difference_in_changes_between_members_as_percent_of_their_mean_size": 19.9}, "optB88-vdW against rev-vdW-DF2": {"on_each_member's_sign": {"agree": 3, "disagree": 0}, "on_each_pair's_order": {"agree": 3, "disagree": 0}, "mean_difference": -0.0307, "mean_absolute_difference_as_percent_of_the_mean_size": 6.2, "mean_absolute_difference_in_changes_between_members_as_percent_of_their_mean_size": 6.0}, "RPBE against rev-vdW-DF2": {"on_each_member's_sign": {"agree": 3, "disagree": 0}, "on_each_pair's_order": {"agree": 3, "disagree": 0}, "mean_difference": 0.109, "mean_absolute_difference_as_percent_of_the_mean_size": 22.3, "mean_absolute_difference_in_changes_between_members_as_percent_of_their_mean_size": 37.0}}}]}